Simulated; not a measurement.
{"material": "Pmc2₁ AlGaN₂(100) [wurtzite (11-20)] on P-3m1 SrMg₂As₂(0001)", "family": "junctions of semiconductors and insulators", "design": {"substrate": "SrMg2As2", "film": "AlGaN2", "fit": 1}, "method": "One abrupt interface between two stoichiometric slabs in vacuum, at 0 K, with the film strained to the substrate. Indices are on the axes of each space group's standard setting. Each crystal was relaxed beforehand in r²SCAN+rVV10 in VASP. The learned potential PET-MAD ranked its faces and endings, and with D3 chose the arrangement, and but for magnetic metals and some other magnets set the film's thinning and inner displacements and each slab's far face, which DFT holds as they are. r²SCAN+rVV10 in our DFT code (PAW, 480 eV, dipole correction) relaxed up to 6 Å on each side of the interface, and the same atoms of each slab alone, for up to three pairs of endings. The values are those of the pair with the highest work of separation less the cost of its two cuts, which is the potential's less what the bare slabs gain in DFT. Band edges are those of the unstrained bulk crystals in HSE06, plus any spin–orbit shift from r²SCAN in VASP, lined up by the atoms' potentials in each slab's middle, and followed to the interface along any field there.", "check_against_measurements": {"summary": "The valence offsets were compared with published measurements on 103 pairs, whatever face was measured, and the conduction offsets on 40, many of them derived from measured gaps. They were 0.91 and 0.93 eV off (root mean square). Half of the valence offsets were within 0.38 eV, but 19 missed by over 1 eV, and the worst by 3.9 eV. Sorted afterwards, those with a face that is said to be made neutral by a partly filled plane, or with a warning of a field, did no better than predicting no change, and those with a gap of over 6 eV were about 1.2 eV off. The work and the dipole are unchecked. About a fifth of the library was added after this comparison: most of its magnets, ordered alloys and semimetals, every crystal of over 24 atoms, and those with Pr, Nd or a noble gas.", "properties": {"valence offset": {"bar": "missed, with a mean error in a change of 0.92 eV, against a bar of 0.35 and 1.76 for predicting no change", "least_change_taken_as_resolved": "0.95 eV"}, "conduction offset": {"bar": "missed, with a mean error in a change of 0.70 eV, against a bar of 0.35 and 1.42 for predicting no change", "least_change_taken_as_resolved": "0.95 eV"}}}, "warnings": ["Under this face, AlGaN₂'s ordered cell has planes with unlike shares of Ga and Al, where a random alloy's are alike. So its bare levels and the values belong to this ordering and ending, and needn't be the alloy's.", "AlGaN₂ is a small ordered cell, which stands for a crystal whose mixed atoms are usually disordered. Its gap and band edges may differ from a random one's by a few tenths of an eV.", "Nothing tests how far the two crystals would react in time, or whether this interface could be grown. Other faces, endings or oxygen contents can give very different values."], "substrate": {"formula": "SrMg2As2", "space_group": "P-3m1", "lattice_lengths_A": [4.402, 4.402, 7.389], "face": "(0001)", "cells_in_the_ending": 1, "outer_planes_before_relaxing": "Mg, As at 0.8 Å, Sr at 2.7 Å", "on_the_relaxed_bare_face": "each element's outermost atom lies at a depth of 0.0 Å for Mg, 0.6 Å for As and 2.6 Å for Sr", "hse06_gap_eV": 1.86, "r2scan_rvv10_gap_without_spin_orbit_coupling_eV": 1.7, "spin_orbit_coupling_included": true, "bare_ionisation_energy_eV": 4.19, "bare_electron_affinity_eV": 2.33}, "film": {"formula": "AlGaN2", "space_group": "Pmc2_1", "lattice_lengths_A": [3.141, 5.435, 5.088], "face": "(100)", "cells_in_the_ending": 1, "outer_planes_before_relaxing": "Ga₂N₂, Al₂N₂ at 1.6 Å", "on_the_relaxed_bare_face": "each element's outermost atom lies at a depth of 0.0 Å for N, 0.2 Å for Ga and 1.5 Å for Al", "note": "The lattice lengths are the unstrained crystal's, and the bare levels the strained film's.", "hse06_gap_eV": 4.39, "r2scan_rvv10_gap_without_spin_orbit_coupling_eV": 3.55, "spin_orbit_coupling_included": true, "bare_ionisation_energy_eV": 7.0, "bare_electron_affinity_eV": 2.61}, "fit": "3 cells of AlGaN₂(100) on 5 of SrMg₂As₂(0001), with [01-1] along [1-100], in 83.9 Å² and 219 atoms; the film is strained by +4.5% and −3.2% in the plane and +0.2% along its normal", "values": {"valence_offset_eV": -1.69, "conduction_offset_eV": 0.84, "work_of_separation_J_per_m2": 1.59, "shortest_distance_across_A": 2.01, "interface_dipole_eV": 1.13, "alignment": "straddling (type I), with the lower conduction edge in SrMg₂As₂ and the higher valence edge in SrMg₂As₂"}, "standard_errors": {"work_of_separation_J_per_m2": 0.02, "valence_offset_eV": 0.04, "conduction_offset_eV": 0.04, "interface_dipole_eV": 0.17}, "definitions": {"valence_offset_eV": "The film's valence edge less the substrate's.", "conduction_offset_eV": "The film's conduction edge less the substrate's.", "work_of_separation_J_per_m2": "The energy to part the interface into two relaxed slabs, with the film still strained.", "shortest_distance_across_A": "The shortest distance between an atom of the substrate and one of the film.", "interface_dipole_eV": "How far joining raises the film's levels against the substrate's, from where a common vacuum level puts them.", "standard_errors": "Rough allowances for tied endings, a field in a slab, charge in r²SCAN's bands or a semimetal's gap on the k-mesh. They aren't statistical, and leave out the method's own error."}, "search": ["the learned potential PET-MAD, with D3's dispersion, relaxed 32 placings of 2 pairs of endings, and has a work of separation of 1.59 J/m² for this one", "SrMg₂As₂ ends, before relaxing and in one cell of its face, in Mg, As at 0.8 Å, Sr at 2.7 Å", "AlGaN₂ ends, before relaxing and in one cell of its face, in Ga₂N₂, Al₂N₂ at 1.6 Å", "AlGaN₂'s indices are on its ordered cell's axes, and its (100) is the (11-20) face of its parent wurtzite"], "other_endings": ["in the same DFT with AlGaN₂ ending in Al₂N₂, Ga₂N₂ at 1.6 Å, which ranks 0.04 J/m² behind: valence offset −1.76 eV, conduction offset +0.77 eV, dipole +0.78 eV and work of separation 1.56 J/m², with a bare ionisation energy of 6.73 eV for AlGaN₂ and N–Mg nearest across (its joined cell's furthest atom, of Mg, moved 0.58 Å)", "another pair of endings ties with the first, in this ranking or in the potential's alone, so its values could have come first"], "bonding": "shortest distance across 2.01 Å (N–Mg, the film's atom first); contacts within 1.17 times their covalent radii and 0.7 Å of both atoms' shortest: N–Mg 6.0 per nm² at 2.01–2.16 Å, Ga–As 6.0 per nm² at 2.65–2.82 Å, Ga–Mg 3.6 per nm² at 2.67–2.85 Å", "structure": {"cell_A": [[0.0, 7.624, 0.0], [-11.005, -3.812, 0.0], [0.0, 0.0, 53.76]], "symbols": "Mg As Sr As Mg Mg As Sr As Mg Mg As Sr As Mg Mg As Sr As Mg Mg As Sr As Mg Mg As Sr As Mg Mg As Sr As Mg Mg As Sr As Mg Mg As Sr As Mg Mg As Sr As Mg Mg As Sr As Mg Mg As Sr As Mg Mg As Sr As Mg Mg As Sr As Mg Mg As Sr As Mg Al Al N N Ga Ga N N Al Al N N Ga Ga N N Al Al N N Ga Ga N N Al Al N N Ga Ga N N Al Al N N Ga Ga N N Al Al N N Ga Ga N N Al Al N N Ga Ga N N Al Al N N Ga Ga N N Al Al N N Ga Ga N N Al Al N N Ga Ga N N Al Al N N Ga Ga N N Al Al N N Ga Ga N N Al Al N N Ga Ga N N Al Al N N Ga Ga N N Al Al N N Ga Ga N N Al Al N N Ga Ga N N Al Al N N Ga Ga N N Al Al N N Ga Ga N N", "substrate_atoms": 75, "positions_from_the_learned_potential_A": [[-6.61, 1.27, 7.31], [-8.81, 2.54, 7.89], [-8.8, 0.0, 9.9], [-6.6, 1.27, 11.82], [-8.8, 2.54, 12.63], [-6.6, 1.27, 14.53], [-8.8, 2.54, 15.33], [-8.8, -0.0, 17.27], [-6.6, 1.27, 19.21], [-8.8, 2.54, 20.02], [-6.6, 1.27, 21.92], [-8.79, 2.54, 22.7], [-8.79, 0.04, 24.6], [-6.84, 1.35, 26.65], [-9.43, 2.81, 27.31], [-2.21, 1.27, 7.31], [-4.4, 2.54, 7.89], [-4.4, 0.0, 9.9], [-2.2, 1.27, 11.82], [-4.4, 2.54, 12.63], [-2.2, 1.27, 14.53], [-4.4, 2.54, 15.33], [-4.4, -0.0, 17.27], [-2.2, 1.27, 19.21], [-4.4, 2.54, 20.02], [-2.2, 1.27, 21.92], [-4.41, 2.53, 22.72], [-4.38, 0.09, 24.77], [-1.84, 1.23, 26.58], [-5.0, 2.87, 27.91], [-4.41, 5.09, 7.31], [-6.61, -1.27, 7.89], [-6.6, 3.82, 9.9], [-4.4, 5.08, 11.82], [-6.6, -1.27, 12.63], [-4.4, 5.08, 14.53], [-6.6, -1.27, 15.33], [-6.6, 3.81, 17.27], [-4.4, 5.08, 19.21], [-6.6, -1.27, 20.02], [-4.4, 5.08, 21.92], [-6.59, -1.27, 22.73], [-6.58, 3.8, 24.67], [-4.44, 5.08, 26.62], [-6.53, -1.05, 27.33], [-8.81, -2.54, 7.31], [-0.0, 2.54, 7.89], [-11.0, -3.81, 9.9], [-8.8, -2.54, 11.82], [-0.0, 2.54, 12.63], [-8.8, -2.54, 14.53], [-0.0, 2.54, 15.33], [0.0, 0.0, 17.27], [-8.8, -2.54, 19.21], [-0.0, 2.54, 20.02], [-8.8, -2.54, 21.92], [-0.0, 2.55, 22.71], [-11.0, 3.8, 24.52], [-8.56, -2.53, 26.59], [-10.59, -1.18, 27.21], [-0.0, 5.09, 7.31], [-2.2, 6.36, 7.89], [-2.2, 3.82, 9.9], [-0.0, 5.08, 11.82], [-2.2, 6.35, 12.63], [-0.0, 5.08, 14.53], [-2.2, 6.35, 15.33], [-2.2, 3.81, 17.27], [-0.0, 5.08, 19.21], [-2.2, 6.35, 20.02], [-0.0, 5.08, 21.92], [-2.22, 6.35, 22.73], [-2.28, 3.73, 24.73], [-0.23, 5.06, 26.45], [-2.31, 6.46, 27.43], [-10.14, 3.71, 46.25], [-1.96, 6.62, 46.24], [-8.82, -2.72, 46.45], [-0.85, 0.39, 46.45], [-0.32, 4.77, 44.94], [-0.94, 1.58, 44.95], [-9.98, 2.44, 44.89], [-10.54, -0.81, 44.89], [-10.1, 3.51, 43.3], [-2.15, 6.67, 43.3], [-8.78, -2.7, 43.32], [-0.82, 0.44, 43.32], [-0.32, 4.79, 41.75], [-0.92, 1.58, 41.75], [-9.98, 2.45, 41.75], [-10.53, -0.8, 41.75], [-10.1, 3.51, 40.18], [-2.16, 6.68, 40.18], [-8.79, -2.7, 40.18], [-0.82, 0.43, 40.18], [-0.33, 4.79, 38.61], [-0.93, 1.58, 38.61], [-9.99, 2.46, 38.61], [-10.53, -0.81, 38.61], [-10.1, 3.51, 37.03], [-2.16, 6.68, 37.03], [-8.79, -2.7, 37.03], [-0.82, 0.43, 37.03], [-0.33, 4.79, 35.46], [-0.93, 1.58, 35.46], [-9.99, 2.46, 35.46], [-10.53, -0.81, 35.46], [-10.11, 3.5, 33.88], [-2.14, 6.67, 33.9], [-8.81, -2.71, 33.88], [-0.82, 0.44, 33.87], [-0.31, 4.77, 32.29], [-0.91, 1.58, 32.28], [-10.01, 2.47, 32.29], [-10.52, -0.81, 32.3], [-10.09, 3.5, 30.68], [-2.11, 6.64, 30.77], [-8.8, -2.72, 30.7], [-0.84, 0.43, 30.64], [-0.13, 4.79, 29.15], [-1.2, 1.69, 29.13], [-9.77, 2.36, 29.24], [-10.71, -0.88, 29.22], [-6.48, -0.1, 46.25], [-9.3, -1.0, 46.24], [-5.15, 1.09, 46.45], [-8.19, 0.39, 46.45], [-7.66, 4.77, 44.94], [-8.27, 1.58, 44.95], [-6.31, -1.37, 44.89], [-6.88, 3.01, 44.89], [-6.43, -0.3, 43.3], [-9.49, -0.95, 43.3], [-5.12, 1.11, 43.32], [-8.16, 0.44, 43.32], [-7.66, 4.79, 41.75], [-8.26, 1.58, 41.75], [-6.31, -1.36, 41.75], [-6.86, 3.01, 41.75], [-6.43, -0.3, 40.18], [-9.5, -0.95, 40.18], [-5.12, 1.11, 40.18], [-8.15, 0.43, 40.18], [-7.67, 4.79, 38.61], [-8.26, 1.58, 38.61], [-6.32, -1.36, 38.61], [-6.86, 3.01, 38.61], [-6.43, -0.3, 37.03], [-9.5, -0.95, 37.03], [-5.12, 1.11, 37.03], [-8.15, 0.43, 37.03], [-7.67, 4.79, 35.46], [-8.26, 1.58, 35.46], [-6.32, -1.36, 35.46], [-6.86, 3.01, 35.46], [-6.46, -0.3, 33.91], [-9.51, -0.95, 33.89], [-5.14, 1.11, 33.91], [-8.17, 0.44, 33.88], [-7.68, 4.78, 32.32], [-8.29, 1.59, 32.31], [-6.33, -1.38, 32.37], [-6.88, 3.01, 32.36], [-6.48, -0.37, 30.8], [-9.55, -0.99, 30.67], [-5.21, 1.07, 30.85], [-8.16, 0.4, 30.71], [-7.59, 4.75, 29.21], [-7.96, 1.65, 29.25], [-6.34, -1.42, 29.3], [-6.68, 3.08, 29.27], [-2.81, 3.71, 46.25], [-5.63, 2.81, 46.24], [-1.49, 4.9, 46.45], [-4.52, 4.2, 46.45], [-3.99, 0.96, 44.94], [-4.61, 5.39, 44.95], [-2.64, 2.44, 44.89], [-3.21, -0.81, 44.89], [-2.77, 3.51, 43.3], [-5.82, 2.86, 43.3], [-1.45, 4.92, 43.32], [-4.49, 4.25, 43.32], [-3.99, 0.97, 41.75], [-4.59, 5.4, 41.75], [-2.64, 2.45, 41.75], [-3.19, -0.8, 41.75], [-2.77, 3.51, 40.18], [-5.83, 2.86, 40.18], [-1.45, 4.93, 40.18], [-4.48, 4.25, 40.18], [-4.0, 0.97, 38.61], [-4.6, 5.4, 38.61], [-2.65, 2.46, 38.61], [-3.2, -0.81, 38.61], [-2.77, 3.51, 37.03], [-5.83, 2.86, 37.03], [-1.45, 4.93, 37.03], [-4.48, 4.25, 37.03], [-4.0, 0.97, 35.46], [-4.6, 5.4, 35.46], [-2.65, 2.46, 35.46], [-3.2, -0.81, 35.46], [-2.76, 3.51, 33.9], [-5.83, 2.87, 33.91], [-1.45, 4.92, 33.87], [-4.48, 4.24, 33.9], [-3.98, 0.97, 32.4], [-4.59, 5.43, 32.37], [-2.64, 2.45, 32.32], [-3.16, -0.8, 32.33], [-2.79, 3.53, 30.76], [-5.78, 2.9, 30.86], [-1.42, 4.91, 30.66], [-4.47, 4.3, 30.79], [-3.88, 0.84, 29.55], [-4.6, 5.47, 29.23], [-2.99, 2.43, 29.28], [-3.2, -0.85, 29.26]], "relaxed_positions_A": [[-6.61, 1.27, 7.31], [-8.81, 2.54, 7.89], [-8.8, 0.0, 9.9], [-6.6, 1.27, 11.82], [-8.8, 2.54, 12.63], [-6.6, 1.27, 14.53], [-8.8, 2.54, 15.33], [-8.8, 0.0, 17.27], [-6.6, 1.27, 19.21], [-8.8, 2.54, 20.02], [-6.6, 1.27, 21.92], [-8.79, 2.54, 22.71], [-8.8, 0.02, 24.61], [-6.89, 1.35, 26.67], [-9.39, 2.78, 27.3], [-2.21, 1.27, 7.31], [-4.4, 2.54, 7.89], [-4.4, 0.0, 9.9], [-2.2, 1.27, 11.82], [-4.4, 2.54, 12.63], [-2.2, 1.27, 14.53], [-4.4, 2.54, 15.33], [-4.4, 0.0, 17.27], [-2.2, 1.27, 19.21], [-4.4, 2.54, 20.02], [-2.2, 1.27, 21.92], [-4.41, 2.53, 22.73], [-4.37, 0.08, 24.76], [-1.84, 1.24, 26.6], [-5.03, 2.87, 27.9], [-4.41, 5.09, 7.31], [-6.61, -1.27, 7.89], [-6.6, 3.82, 9.9], [-4.4, 5.08, 11.82], [-6.6, -1.27, 12.63], [-4.4, 5.08, 14.53], [-6.6, -1.27, 15.33], [-6.6, 3.81, 17.27], [-4.4, 5.08, 19.21], [-6.6, -1.27, 20.02], [-4.4, 5.08, 21.92], [-6.59, -1.27, 22.74], [-6.59, 3.8, 24.67], [-4.43, 5.07, 26.62], [-6.52, -1.05, 27.34], [-8.81, -2.54, 7.31], [-0.0, 2.54, 7.89], [-11.0, -3.81, 9.9], [-8.8, -2.54, 11.82], [0.0, 2.54, 12.63], [-8.8, -2.54, 14.53], [0.0, 2.54, 15.33], [0.0, 0.0, 17.27], [-8.8, -2.54, 19.21], [0.0, 2.54, 20.02], [-8.8, -2.54, 21.92], [0.0, 2.55, 22.71], [-11.0, 3.8, 24.54], [-8.57, -2.53, 26.63], [-10.61, -1.17, 27.23], [-0.0, 5.09, 7.31], [-2.2, 6.36, 7.89], [-2.2, 3.82, 9.9], [0.0, 5.08, 11.82], [-2.2, 6.35, 12.63], [0.0, 5.08, 14.53], [-2.2, 6.35, 15.33], [-2.2, 3.81, 17.27], [0.0, 5.08, 19.21], [-2.2, 6.35, 20.02], [0.0, 5.08, 21.92], [-2.22, 6.35, 22.73], [-2.28, 3.73, 24.73], [-0.25, 5.07, 26.47], [-2.31, 6.47, 27.44], [-10.13, 3.72, 46.27], [-1.95, 6.63, 46.27], [-8.81, -2.71, 46.48], [-0.84, 0.39, 46.48], [-0.31, 4.78, 44.96], [-0.93, 1.59, 44.97], [-9.97, 2.45, 44.92], [-10.53, -0.8, 44.91], [-10.09, 3.52, 43.32], [-2.15, 6.68, 43.32], [-8.78, -2.7, 43.35], [-0.81, 0.45, 43.35], [-0.32, 4.79, 41.77], [-0.91, 1.59, 41.77], [-9.97, 2.46, 41.77], [-10.52, -0.79, 41.77], [-10.09, 3.52, 40.2], [-2.15, 6.68, 40.2], [-8.78, -2.69, 40.2], [-0.81, 0.44, 40.2], [-0.32, 4.8, 38.63], [-0.92, 1.59, 38.63], [-9.98, 2.46, 38.63], [-10.52, -0.8, 38.63], [-10.09, 3.52, 37.06], [-2.15, 6.68, 37.06], [-8.78, -2.69, 37.06], [-0.81, 0.44, 37.06], [-0.32, 4.8, 35.48], [-0.92, 1.59, 35.48], [-9.98, 2.46, 35.48], [-10.52, -0.8, 35.48], [-10.1, 3.51, 33.9], [-2.14, 6.68, 33.92], [-8.8, -2.7, 33.91], [-0.81, 0.45, 33.89], [-0.3, 4.78, 32.3], [-0.9, 1.58, 32.29], [-9.99, 2.47, 32.31], [-10.51, -0.81, 32.32], [-10.08, 3.51, 30.69], [-2.11, 6.64, 30.78], [-8.8, -2.71, 30.72], [-0.83, 0.43, 30.66], [-0.13, 4.8, 29.15], [-1.2, 1.69, 29.14], [-9.77, 2.37, 29.25], [-10.71, -0.87, 29.23], [-6.47, -0.09, 46.27], [-9.29, -0.99, 46.27], [-5.15, 1.1, 46.48], [-8.18, 0.39, 46.48], [-7.65, 4.78, 44.96], [-8.26, 1.59, 44.97], [-6.3, -1.36, 44.92], [-6.87, 3.01, 44.91], [-6.43, -0.29, 43.32], [-9.48, -0.94, 43.32], [-5.11, 1.12, 43.35], [-8.15, 0.45, 43.35], [-7.65, 4.79, 41.77], [-8.25, 1.59, 41.77], [-6.3, -1.36, 41.77], [-6.85, 3.02, 41.77], [-6.42, -0.3, 40.2], [-9.49, -0.94, 40.2], [-5.11, 1.12, 40.2], [-8.14, 0.44, 40.2], [-7.66, 4.8, 38.63], [-8.26, 1.59, 38.63], [-6.31, -1.35, 38.63], [-6.86, 3.02, 38.63], [-6.42, -0.3, 37.06], [-9.49, -0.94, 37.06], [-5.11, 1.12, 37.06], [-8.14, 0.44, 37.06], [-7.66, 4.8, 35.48], [-8.26, 1.59, 35.48], [-6.31, -1.35, 35.48], [-6.86, 3.02, 35.48], [-6.45, -0.3, 33.93], [-9.5, -0.95, 33.9], [-5.13, 1.12, 33.93], [-8.17, 0.45, 33.9], [-7.68, 4.79, 32.33], [-8.28, 1.59, 32.32], [-6.33, -1.37, 32.39], [-6.87, 3.02, 32.38], [-6.47, -0.36, 30.82], [-9.54, -0.98, 30.68], [-5.2, 1.08, 30.87], [-8.16, 0.4, 30.73], [-7.59, 4.76, 29.21], [-7.96, 1.65, 29.26], [-6.33, -1.41, 29.31], [-6.67, 3.09, 29.29], [-2.8, 3.72, 46.27], [-5.62, 2.82, 46.27], [-1.48, 4.91, 46.48], [-4.51, 4.21, 46.48], [-3.98, 0.97, 44.96], [-4.6, 5.4, 44.97], [-2.64, 2.45, 44.92], [-3.2, -0.8, 44.91], [-2.76, 3.52, 43.32], [-5.81, 2.87, 43.32], [-1.44, 4.93, 43.35], [-4.48, 4.26, 43.35], [-3.98, 0.98, 41.77], [-4.58, 5.41, 41.77], [-2.64, 2.46, 41.77], [-3.18, -0.79, 41.77], [-2.76, 3.52, 40.2], [-5.82, 2.87, 40.2], [-1.44, 4.93, 40.2], [-4.47, 4.25, 40.2], [-3.99, 0.98, 38.63], [-4.59, 5.4, 38.63], [-2.64, 2.46, 38.63], [-3.19, -0.8, 38.63], [-2.76, 3.52, 37.06], [-5.82, 2.87, 37.06], [-1.44, 4.93, 37.06], [-4.47, 4.25, 37.06], [-3.99, 0.98, 35.48], [-4.59, 5.4, 35.48], [-2.64, 2.46, 35.48], [-3.19, -0.8, 35.48], [-2.75, 3.51, 33.91], [-5.83, 2.87, 33.93], [-1.44, 4.92, 33.89], [-4.47, 4.25, 33.92], [-3.97, 0.98, 32.41], [-4.58, 5.44, 32.38], [-2.63, 2.46, 32.35], [-3.16, -0.79, 32.35], [-2.79, 3.54, 30.77], [-5.78, 2.9, 30.87], [-1.42, 4.91, 30.68], [-4.47, 4.31, 30.81], [-3.89, 0.85, 29.55], [-4.59, 5.47, 29.24], [-2.97, 2.43, 29.31], [-3.19, -0.84, 29.28]], "largest_force_eV_per_A": 0.057}, "run_times": ["structure search with the learned potential PET-MAD and D3 (219 atoms): 529 s on 16 vCPUs (AMD EPYC).", "r²SCAN+rVV10 potentials and edges of a bulk crystal in our DFT code, 2 runs (5 to 8 atoms): 5 s each on 16 vCPUs (AMD EPYC).", "HSE06 band edges of a bulk crystal in our DFT code, 2 runs (5 to 8 atoms): 7 to 12 s each on 16 vCPUs (AMD EPYC).", "r²SCAN+rVV10 relaxation of a slab in our DFT code, 5 runs (75 to 219 atoms): 55 to 401 s each on 16 vCPUs (AMD EPYC, Intel Xeon).", "r²SCAN+rVV10 single point of a slab in our DFT code, 5 runs (75 to 219 atoms): 47 to 330 s each on 16 vCPUs (AMD EPYC, Intel Xeon)."]}